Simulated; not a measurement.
{"property": "local vibrational modes of a defect", "host": "litharge-type SnO", "formula": "SnO", "defect": "In on a site of Sn paired with N on a site of O", "symbol": "In_Sn–N_O", "charge": "-1", "space_group_of_the_host": "P4/nmm", "series": ["Local modes of N on a site of O paired with another defect, in litharge-type SnO", "Local modes of In_Sn–N_O in litharge-type SnO, by charge", "Local modes of In_Sn–N_O(-1) across hosts"], "method": "Every value is calculated by DFT, and not measured, in the plane-wave PAW program VASP 6.6.1, and is in the meta-GGA r²SCAN unless it's under another method's name. The cell has 72 sites, on the lattice of r²SCAN in our DFT code, with one mean-value k-point, a cutoff of 500 eV and the PAW files In_d, N_GW_new, O_GW_new and Sn_d. Its charge has a uniform background, and its forces no correction for that. Each run began with a rough one in PBEsol, from neutral atoms, whose mismatch in charge can set off a BRMIX warning there. The form and spin that it starts from were the lowest at this charge in HSE06, in a search of many sites, shapes and spins in our DFT code, on an earlier build, in which this charge is stable for some Fermi levels. That leaves out states whose carrier spreads into the host's bands. Such a search misses a lower form in about 4% of cases. r²SCAN relaxed that start, and moved the light atom (N#1) by ±0.02 Å along three axes. The other force constants began as the perfect supercell's in r²SCAN, with guessed springs for new bonds. Those that a local mode needs were then calculated, by further moves along it, until at least 95% of it lay along calculated moves. That analysis is by our own code. To compare methods, the screened hybrid HSE06 and the GGAs PBEsol and RPBE were each set to relax the defect in that cell, and to move it there along the highest of those modes, up to three (only the highest of a degenerate set), allowing for a small change in their shape. All keep that one lattice. Each method's own would change its values. There is no dispersion term, spin–orbit coupling, temperature or zero-point expansion of the lattice.", "lab_check": "For modes of heavier atoms, r²SCAN passed a check against 45 measured lines in semiconductors, with none in an oxide. It found no mode for one. Its harmonic values of the rest were 2.0% off on average and 9% at worst, and its changes between defects in one host were 8% off, with the right sign in 269 of the 270 that were over 3%. HSE06 was about 2% off, and PBEsol and RPBE 3 to 4% too low. Over both H and heavier atoms, 45 isotope shifts were 4.6% off. Most of the measured lines were read in abstracts, reviews and tables, and no mode in a gap of the host's bands was among them.", "known_error": "In 95 defects in oxides, nitrides and other crystals with wide gaps, a cell of about twice this size changed local modes by 0.5% on average and 2.6% at most, but for one that relaxed otherwise. A 2×2×2 k-mesh changed those of about 120 defects by 0.2% on average and 3% at most. Harder PAW files at 950 eV changed 115 defects' modes by 0.5% on average and 7% at most. Moving every atom changed three defects' by at most 0.2%. A mode near a band's edge can count as local in one cell and not in another, and one can be missed if it's weakly localised, above all in a gap, or if it lies mostly on a displaced neighbour. Under 1,000 cm⁻¹ HSE06's values, which come from its forces, are now and then rough. ", "definitions": "A local mode here lies outside the perfect crystal's phonon bands (over 1% above their top, or in a gap and 2.5% clear of them), and has at least 30% of its kinetic energy on the light atoms and their neighbours. The defect's other atoms may have modes of their own, which are given apart, and only where they were calculated and lie over 2% above the bands. The point group is that of the atoms within about 3 Å of the defect, to 0.05 Å. Modes that it makes degenerate are given as one, at their mean, since the cell's shape and its k-points can split them, and can lower the point group too. Wavenumbers are harmonic unless they're called anharmonic, and are for each element's commonest isotope. Whether a mode shows in infrared absorption or Raman scattering isn't calculated. A light atom's force constants and own wavenumbers are with every other atom held, along its three principal axes, and aren't lines of a spectrum. Its quartiles are those of the wavenumbers among which its kinetic energy along that axis is shared once all atoms move. Inside the host's bands these are rough, since they rest mostly on the perfect crystal's force constants, and are no sharp lines. A small v is a vacancy.", "notes": ["The perfect host's force constants were calculated with the PAW file Sn_d_GW in place of Sn_d."], "structure_in_r²SCAN": {"shape": "One N lies on a 4-fold site of O, with 3 Sn at 2.15 Å, 1 In at 2.23 Å and 2 O at 2.77 to 2.78 Å. One In lies on a 4-fold site of Sn, with 1 N at 2.23 Å and 3 O at 2.34 to 2.36 Å. Those two atoms are 2.23 Å apart.", "point_group": "Cs", "atoms_Å": {"N#1": "0.000 0.000 0.000", "Sn#2": "1.835 -0.010 -1.121", "Sn#3": "-0.056 -1.835 1.121", "Sn#4": "-0.036 1.837 1.121", "In#5": "-1.894 0.003 -1.185"}, "largest_force_left_eV/Å": 0.008}, "electrons_in_r²SCAN": {"net_spin_μB": 1, "moments_in_the_atoms'_spheres_μB": {"N#1": 0.08, "In#5": 0.14}, "least_gap_within_one_spin_at_the_k_point_eV": 0.5, "energies_of_other_net_spins_above_it_unrelaxed_eV": {"3 μB": 1.04}}, "top_of_the_host's_phonon_bands_in_r²SCAN": "535 cm⁻¹, from the force constants of a perfect cell of 120 sites. Those lack the long-range field of the longest longitudinal optical waves, which may lie higher, or in a gap. Without that field a gap among the optical bands can also close, and a mode in it then isn't listed.", "local_modes": [{"r²SCAN_wavenumber_cm⁻¹": 580, "degeneracy": 1, "lies": "9% above the host's phonon bands", "shares_of_its_kinetic_energy": {"N#1": 0.77}, "moves_for_a_longest_of_1": {"N#1": "0.07 -1.00 -0.02"}, "changes_of_bonds_with_those_moves": {"N#1–Sn#3": -0.88, "N#1–Sn#4": 0.9}, "direction_of_N#1's_move": "89° from the c axis", "isotopes_in_r²SCAN": [{"change": "¹⁵N in place of ¹⁴N at N#1", "wavenumber_cm⁻¹": 566, "shift_cm⁻¹": -14.7}], "by_method_cm⁻¹": {"r²SCAN": 580, "HSE06": 580, "PBEsol": 560, "RPBE": 568}, "methods'_range_as_%_of_their_mean": 3.5}, {"r²SCAN_wavenumber_cm⁻¹": 566, "degeneracy": 1, "lies": "6% above the host's phonon bands, but so near them that the longest longitudinal optical waves, which the cell lacks, may reach it", "motion": "It mainly stretches Sn#2–N#1.", "shares_of_its_kinetic_energy": {"N#1": 0.67}, "moves_for_a_longest_of_1": {"N#1": "-0.92 -0.08 0.39", "Sn#2": "0.04 0.00 -0.04"}, "changes_of_bonds_with_those_moves": {"N#1–Sn#2": 1.04, "N#1–Sn#3": -0.31, "N#1–Sn#4": -0.16, "N#1–In#5": -0.59}, "direction_of_N#1's_move": "67° from the c axis", "isotopes_in_r²SCAN": [{"change": "¹⁵N in place of ¹⁴N at N#1", "wavenumber_cm⁻¹": 554, "shift_cm⁻¹": -11.9}], "by_method_cm⁻¹": {"r²SCAN": 566, "HSE06": 573, "PBEsol": 540, "RPBE": 543}, "methods'_range_as_%_of_their_mean": 6.0}], "light_atoms_in_r²SCAN": [{"atom": "N#1", "neighbours_Å": {"Sn#2": 2.15, "Sn#3": 2.152, "Sn#4": 2.152, "In#5": 2.234}, "principal_axes": [{"axis": "-0.05 1.00 0.02", "force_constant_eV/Å²": 15.1, "own_wavenumber_cm⁻¹": 542, "quartiles_cm⁻¹": [580, 580, 580]}, {"axis": "0.92 0.06 -0.38", "force_constant_eV/Å²": 14.1, "own_wavenumber_cm⁻¹": 523, "quartiles_cm⁻¹": [510, 570, 570]}, {"axis": "-0.38 0.00 -0.92", "force_constant_eV/Å²": 9.34, "own_wavenumber_cm⁻¹": 426, "quartiles_cm⁻¹": [440, 440, 450]}]}], "bonds_by_method_Å": {"mean from N#1 to Sn#2, Sn#3 and Sn#4": {"r²SCAN": 2.151, "HSE06": 2.149, "PBEsol": 2.155, "RPBE": 2.163}}, "host_crystal": {"primitive_cell_Å": ["3.8079 0.0000 0.0000", "0.0000 3.8079 0.0000", "0.0000 0.0000 4.9387"], "supercell_matrices": {"72 sites": [[-1, 1, -2], [3, 0, 0], [-1, -3, 0]]}}, "run_times": ["r²SCAN relaxation, force constants and local modes, in VASP, in the small cell (72 atoms): 4,623 s on 16 vCPUs (Intel Xeon).", "HSE06 relaxation and displacements, in VASP, in the small cell (72 atoms): 9,187 s on 32 vCPUs (AMD EPYC).", "PBEsol relaxation and displacements, in VASP, in the small cell (72 atoms): 1,673 s on 16 vCPUs (AMD EPYC).", "RPBE relaxation and displacements, in VASP, in the small cell (72 atoms): 2,306 s on 16 vCPUs (AMD EPYC).", "r²SCAN single point at another spin, in VASP, in the small cell (72 atoms): 379 s on 16 vCPUs (AMD EPYC)."]}